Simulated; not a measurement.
{"formula": "La2AgIn7", "space_group": "P4mm", "property": "orbital make-up of the electronic states", "method": {"name": "r²SCAN, with Löwdin's projections of the states", "program": "our DFT code", "known_error": "In our tests on 61 crystals, our DFT code and VASP agreed within 0.05 eV on a centre and 1 point on a share nine times in ten, but another choice of orbitals often changes a share by 10 to 60% of itself, and typically moves a centre by 0.1 eV, or by 0.3 for an early metal's d and 0.7 for a metal's p."}, "notes": ["Our DFT code projects the states on free atoms' orbitals, made orthogonal by Löwdin's method, and our own script averages over energy, so counts and shares are approximate.", "A shell's centre is the mean energy of the middle 80% of its filled states, over all its element's atoms, and its marks are the means around their 10% and 90% points. Its count includes its share of the bonds, so a formally empty shell has one too.", "Energies are from the Fermi level, and states are counted down to −12 eV, or −17 for La 5d, In 5s and In 5p. A shell may have gaps between its marks, so its centre is a mean and needn't be a level. Weight in a distant band can pull a mark far out, and the centre too.", "Densities of states are of both spins, and are converged to about 5%, except beside narrow peaks and in dips. Those at the Fermi level are averaged over about 0.1 eV, so beside a steep edge they take in its tail.", "The rest of the states lies in shells that aren't named, such as most elements' outer s, or in no orbital, as between the atoms. Most metals' empty p shells aren't projected on, so their neighbours' counts and shares take in part of that weight.", "The d shell of La is wide enough to take in part of the neighbours' states, so its weight in the filled states and at the Fermi level can be too high.", "The f shell of La is empty in the free atom, so its count is mixed in from other states, and its weight in the filled states and at the Fermi level depends much on the projection.", "These states are calculated without spin–orbit coupling, which would split In 5p."], "values": {"filled_shells": {"La 5d": {"electrons_per_atom": 2.0, "centre_eV": -2.14, "lower_mark_eV": -6.2, "upper_mark_eV": -0.4}, "La 4f": {"electrons_per_atom": 0.2, "centre_eV": -1.18, "lower_mark_eV": -4.0, "upper_mark_eV": -0.2}, "Ag 4d": {"electrons_per_atom": 9.7, "centre_eV": -5.56, "lower_mark_eV": -6.2, "upper_mark_eV": -4.7}, "In 5s": {"electrons_per_atom": 1.1, "centre_eV": -6.09, "lower_mark_eV": -9.0, "upper_mark_eV": -2.1}, "In 5p": {"electrons_per_atom": 2.1, "centre_eV": -3.3, "lower_mark_eV": -7.5, "upper_mark_eV": -0.9}}, "states_at_the_fermi_level_per_eV_per_atom": 0.28, "mean_states_per_eV_per_atom_in_ranges_from_the_fermi_level": {"−1.5 to 0 eV": 0.38, "−0.3 to 0 eV": 0.3, "0 to 0.3 eV": 0.37, "0 to 1.5 eV": 2.15}, "shares_at_the_fermi_level_percent": {"In 5p": 39, "La 5d": 33, "In 5s": 14, "La 4f": 9, "Ag 4d": 2, "the rest": 4}, "states_at_the_fermi_level_per_eV_per_atom_of_its_element": {"La 5d": 0.46, "La 4f": 0.13, "Ag 4d": 0.042, "In 5s": 0.055, "In 5p": 0.15}}, "structure": {"cell": {"a": 4.739, "c": 11.901}, "sites": [["La", "1a", 0, 0, 0], ["La", "1b", 0.5, 0.5, 0.4936], ["Ag", "1a", 0, 0, 0.3753], ["In", "1a", 0, 0, 0.5957], ["In", "1b", 0.5, 0.5, 0.1106], ["In", "1b", 0.5, 0.5, 0.8824], ["In", "2c", 0.5, 0, 0.2556], ["In", "2c", 0.5, 0, 0.7417]], "relaxed_in": "r²SCAN", "starting_structure": "a guess, made by putting other elements into a known structure and scaling its cell"}, "ground_state": {"method": "r²SCAN", "program": "our DFT code", "energy_above_hull_meV_per_atom": 64, "magnetic_order": "none"}, "notes_on_the_results": {"notes": ["Within 1.5 eV of the Fermi level the density of states, per eV and atom and averaged over about 0.1 eV, is highest (7.56) at +1.25 eV. It stays above half of that from +1.12 to +1.43 eV. Within 1.5 eV of the Fermi level it is lowest (0.26) at +0.05 eV."]}, "run_times": {"this_property": ["Our DFT code, r²SCAN single point with density of states (10 atoms, 192 k-points, 1,176-point k-mesh for the density of states): 57 s on 16 vCPUs (AMD EPYC)."]}}